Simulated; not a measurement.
{"material": "P4₁2₁2 TeO₂(110) on Fm-3m Mg₂Ge(111)", "family": "junctions of semiconductors and insulators", "design": {"substrate": "Mg2Ge", "film": "TeO2", "fit": 1}, "method": "One abrupt interface between two stoichiometric slabs in vacuum, at 0 K, with the film strained to the substrate. Each crystal was relaxed beforehand in r²SCAN+rVV10 in VASP. The learned potential PET-MAD ranked its faces and endings, and with D3 chose the arrangement, and but for a ferromagnet set the film's thinning and inner displacements and each slab's far face, which DFT holds as they are. r²SCAN+rVV10 in our DFT code (PAW, 480 eV, dipole correction) relaxed up to 6 Å on each side of the interface, and the same atoms of each slab alone, for up to three pairs of endings. The values are those of the pair with the highest work of separation less what its two cuts cost in the potential. Band edges are those of the unstrained bulk crystals in HSE06, plus any spin–orbit shift from r²SCAN in VASP, lined up by the atoms' potentials in each slab's middle, and followed to the interface along any field there.", "check_against_measurements": {"summary": "The valence offsets were compared with published measurements on 103 pairs, whatever face was measured, and the conduction offsets on 40, many of them derived from measured gaps. They were 0.91 and 0.93 eV off (root mean square). Half of the valence offsets were within 0.38 eV, but 19 missed by over 1 eV, and the worst by 3.9 eV. Sorted afterwards, those with a face that is said to be made neutral by a partly filled plane, or with a warning of a field, did no better than predicting no change, and those with a gap of over 6 eV were about 1.2 eV off. The work and the dipole are unchecked. About a fifth of the library was added after this comparison: most of its magnets, ordered alloys and semimetals, every crystal of over 24 atoms, and those with Pr, Nd or a noble gas.", "properties": {"valence offset": {"bar": "missed, with a mean error in a change of 0.92 eV, against a bar of 0.35 and 1.76 for predicting no change", "least_change_taken_as_resolved": "0.95 eV"}, "conduction offset": {"bar": "missed, with a mean error in a change of 0.70 eV, against a bar of 0.35 and 1.42 for predicting no change", "least_change_taken_as_resolved": "0.95 eV"}}}, "warnings": ["Nothing tests whether the two crystals would react, or whether this interface could be grown. Other faces, endings or oxygen contents can give very different values."], "caution": "Some of these results are doubtful; see the notes after them.", "substrate": {"formula": "Mg2Ge", "space_group": "Fm-3m", "lattice_lengths_A": [6.343, 6.343, 6.343], "face": "(111)", "cells_in_the_ending": 1, "outer_planes_before_relaxing": "Mg, Ge at 0.9 Å, Mg at 1.8 Å", "hse06_gap_eV": 0.42, "spin_orbit_coupling_included": true, "bare_ionisation_energy_eV": 3.28, "bare_electron_affinity_eV": 2.86}, "film": {"formula": "TeO2", "space_group": "P4_12_12", "lattice_lengths_A": [4.776, 4.776, 7.6], "face": "(110)", "cells_in_the_ending": 1, "outer_planes_before_relaxing": "O, Te₂ at 0.5 Å, O at 0.8 Å, O₂ at 1.7 Å", "hse06_gap_eV": 4.13, "spin_orbit_coupling_included": true, "bare_ionisation_energy_eV": 6.54, "bare_electron_affinity_eV": 2.42}, "fit": "2 cells of TeO₂(110) on 6 of Mg₂Ge(111), with [001] along [1-21], in 104.5 Å² and 270 atoms; the film is strained by +2.2% and −0.4% in the plane and −0.7% along its normal", "values": {"valence_offset_eV": -2.25, "conduction_offset_eV": 1.45, "work_of_separation_J_per_m2": 1.04, "shortest_distance_across_A": 1.91, "interface_dipole_eV": 1.01, "alignment": "straddling (type I), with the lower conduction edge in Mg₂Ge and the higher valence edge in Mg₂Ge"}, "standard_errors": {}, "definitions": {"valence_offset_eV": "The film's valence edge less the substrate's.", "conduction_offset_eV": "The film's conduction edge less the substrate's.", "work_of_separation_J_per_m2": "The energy to part the interface into two relaxed slabs, with the film still strained.", "shortest_distance_across_A": "The shortest distance between an atom of the substrate and one of the film.", "interface_dipole_eV": "How far joining raises the film's levels against the substrate's, from where a common vacuum level puts them."}, "search": ["the learned potential PET-MAD, with D3's dispersion, relaxed 32 placings of 2 pairs of endings, and has a work of separation of 1.15 J/m² for this one", "Mg₂Ge ends, before relaxing and in one cell of its face, in Mg, Ge at 0.9 Å, Mg at 1.8 Å", "TeO₂ ends, before relaxing and in one cell of its face, in O, Te₂ at 0.5 Å, O at 0.8 Å, O₂ at 1.7 Å"], "other_endings": ["in the same DFT with TeO₂ ending in Te₂, O₂ at 0.4 Å, O₂ at 1.3 Å, O₂ at 2.0 Å, which ranks 0.07 J/m² behind: valence offset −2.67 eV, conduction offset +1.04 eV, dipole +0.18 eV and work of separation 0.90 J/m²"], "bonding": "shortest distance across 1.91 Å (O–Mg, the film's atom first); contacts within 1.17 times their covalent radii and 0.7 Å of both atoms' shortest: O–Mg 3.8 per nm² at 1.91–1.95 Å, Te–Mg 1.0 per nm² at 2.95 Å", "structure": {"cell_A": [[0.0, 7.768, 0.0], [-13.454, 0.0, 0.0], [0.0, 0.0, 60.48]], "symbols": "Mg Ge Mg Mg Ge Mg Mg Ge Mg Mg Ge Mg Mg Ge Mg Mg Ge Mg Mg Ge Mg Mg Ge Mg Mg Ge Mg Mg Ge Mg Mg Ge Mg Mg Ge Mg Mg Ge Mg Mg Ge Mg Mg Ge Mg Mg Ge Mg Mg Ge Mg Mg Ge Mg Mg Ge Mg Mg Ge Mg Mg Ge Mg Mg Ge Mg Mg Ge Mg Mg Ge Mg Mg Ge Mg Mg Ge Mg Mg Ge Mg Mg Ge Mg Mg Ge Mg Mg Ge Mg Mg Ge Mg Mg Ge Mg Mg Ge Mg Mg Ge Mg Mg Ge Mg Mg Ge Mg Mg Ge Mg Mg Ge Mg Mg Ge Mg Mg Ge Mg Mg Ge Mg Mg Ge Mg O Te Te O O O O O O O Te Te Te Te O O O O O O O O Te Te Te Te O O O O O O O O Te Te Te Te O O O O O O O O Te Te Te Te O O O O O O O O Te Te Te Te O O O O O O O Te Te O O Te Te O O O O O O O Te Te Te Te O O O O O O O O Te Te Te Te O O O O O O O O Te Te Te Te O O O O O O O O Te Te Te Te O O O O O O O O Te Te Te Te O O O O O O O Te Te O", "substrate_atoms": 126, "positions_from_the_learned_potential_A": [[-8.97, 2.59, 6.81], [-8.97, 7.77, 7.51], [-6.73, 1.3, 8.51], [-8.97, 7.77, 10.31], [-6.73, 1.29, 11.25], [-8.97, 2.59, 12.15], [-6.73, 1.29, 13.98], [-8.97, 2.59, 14.89], [-8.97, -0.0, 15.81], [-8.97, 2.59, 17.64], [-8.97, -0.0, 18.56], [-6.73, 1.29, 19.47], [-8.97, -0.0, 21.3], [-6.73, 1.29, 22.22], [-8.97, 2.59, 23.13], [-6.73, 1.29, 24.96], [-8.96, 2.59, 25.84], [-8.99, 0.01, 26.82], [-8.91, 2.61, 28.7], [-8.98, 0.02, 29.5], [-6.63, 1.24, 30.62], [-11.21, 6.47, 6.81], [-11.21, 3.88, 7.51], [-8.97, 5.18, 8.51], [-11.21, 3.88, 10.31], [-8.97, 5.18, 11.25], [-11.21, 6.47, 12.15], [-8.97, 5.18, 13.98], [-11.21, 6.47, 14.89], [-11.21, 3.88, 15.81], [-11.21, 6.47, 17.64], [-11.21, 3.88, 18.56], [-8.97, 5.18, 19.47], [-11.21, 3.88, 21.3], [-8.97, 5.18, 22.22], [-11.21, 6.47, 23.13], [-8.97, 5.18, 24.96], [-11.21, 6.46, 25.85], [-11.2, 3.86, 26.85], [-11.19, 6.43, 28.67], [-11.17, 3.88, 29.58], [-8.83, 5.25, 30.67], [-4.49, 2.59, 6.81], [-4.49, 7.77, 7.51], [-2.24, 1.3, 8.51], [-4.48, 7.77, 10.31], [-2.24, 1.29, 11.25], [-4.48, 2.59, 12.15], [-2.24, 1.29, 13.98], [-4.48, 2.59, 14.89], [-4.48, -0.0, 15.81], [-4.48, 2.59, 17.64], [-4.48, -0.0, 18.56], [-2.24, 1.29, 19.47], [-4.48, -0.0, 21.3], [-2.24, 1.29, 22.22], [-4.48, 2.59, 23.13], [-2.24, 1.29, 24.96], [-4.48, 2.59, 25.85], [-4.48, 7.76, 26.83], [-4.47, 2.56, 28.69], [-4.47, 7.75, 29.5], [-2.26, 1.34, 30.62], [-6.73, 6.47, 6.81], [-6.73, 3.88, 7.51], [-4.48, 5.18, 8.51], [-6.73, 3.88, 10.31], [-4.48, 5.18, 11.25], [-6.73, 6.47, 12.15], [-4.48, 5.18, 13.98], [-6.73, 6.47, 14.89], [-6.73, 3.88, 15.81], [-6.73, 6.47, 17.64], [-6.73, 3.88, 18.56], [-4.48, 5.18, 19.47], [-6.73, 3.88, 21.3], [-4.48, 5.18, 22.22], [-6.73, 6.47, 23.13], [-4.48, 5.18, 24.96], [-6.74, 6.47, 25.85], [-6.72, 3.88, 26.85], [-6.73, 6.48, 28.66], [-6.71, 3.86, 29.57], [-4.51, 5.16, 30.48], [-0.0, 2.59, 6.81], [-0.0, 7.77, 7.51], [-11.21, 1.3, 8.51], [-13.45, 7.77, 10.31], [-11.21, 1.29, 11.25], [-0.0, 2.59, 12.15], [-11.21, 1.29, 13.98], [0.0, 2.59, 14.89], [0.0, 0.0, 15.81], [0.0, 2.59, 17.64], [0.0, 0.0, 18.56], [-11.21, 1.29, 19.47], [0.0, 0.0, 21.3], [-11.21, 1.29, 22.22], [0.0, 2.59, 23.13], [-11.21, 1.29, 24.96], [-0.01, 2.6, 25.85], [-13.44, 0.01, 26.83], [-0.05, 2.62, 28.69], [-0.0, 0.02, 29.52], [-11.24, 1.29, 30.24], [-2.24, 6.47, 6.81], [-2.24, 3.88, 7.51], [-13.45, 5.18, 8.51], [-2.24, 3.88, 10.31], [-13.45, 5.18, 11.25], [-2.24, 6.47, 12.15], [-0.0, 5.18, 13.98], [-2.24, 6.47, 14.89], [-2.24, 3.88, 15.81], [-2.24, 6.47, 17.64], [-2.24, 3.88, 18.56], [-0.0, 5.18, 19.47], [-2.24, 3.88, 21.3], [0.0, 5.18, 22.22], [-2.24, 6.47, 23.13], [0.0, 5.18, 24.96], [-2.24, 6.47, 25.85], [-2.25, 3.9, 26.86], [-2.24, 6.5, 28.69], [-2.25, 3.9, 29.59], [-13.45, 5.2, 30.55], [-3.34, 3.88, 53.67], [-1.83, 3.22, 52.96], [-11.13, 0.94, 52.85], [-2.51, 1.38, 52.63], [-11.99, 2.16, 51.74], [-4.37, 7.18, 51.8], [-1.07, 6.33, 51.0], [-2.01, 3.49, 51.06], [-12.93, 4.23, 50.24], [-3.53, 5.29, 49.99], [-1.45, 4.97, 49.85], [-11.76, 2.88, 49.68], [-4.7, 6.73, 49.73], [-1.48, 0.91, 49.54], [-3.53, 0.4, 49.31], [-12.91, 1.43, 49.23], [-1.94, 2.32, 48.34], [-1.1, 7.26, 48.34], [-4.51, 6.29, 47.64], [-12.1, 3.43, 47.69], [-2.89, 4.3, 46.76], [-0.22, 5.38, 46.75], [-11.65, 4.84, 46.49], [-1.69, 2.9, 46.33], [-1.43, 6.78, 46.32], [-11.65, 0.95, 46.15], [-0.23, 0.41, 45.9], [-2.89, 1.5, 45.9], [-12.1, 2.37, 45.0], [-4.46, 7.31, 44.99], [-1.09, 6.25, 44.31], [-2.03, 3.43, 44.31], [-12.98, 4.3, 43.41], [-3.58, 5.38, 43.4], [-1.56, 4.84, 43.14], [-11.78, 2.9, 42.98], [-4.79, 6.78, 42.97], [-1.56, 0.95, 42.8], [-3.59, 0.41, 42.54], [-12.98, 1.5, 42.55], [-2.01, 2.37, 41.64], [-1.09, 7.31, 41.64], [-4.45, 6.25, 40.95], [-12.12, 3.43, 40.96], [-2.89, 4.3, 40.06], [-0.22, 5.38, 40.04], [-11.65, 4.84, 39.79], [-1.69, 2.9, 39.62], [-1.43, 6.78, 39.62], [-11.65, 0.95, 39.45], [-0.23, 0.41, 39.19], [-2.89, 1.5, 39.2], [-12.09, 2.33, 38.25], [-4.51, 7.2, 38.29], [-1.17, 6.24, 37.6], [-2.06, 3.44, 37.62], [-13.01, 4.24, 36.81], [-3.6, 5.44, 36.47], [-1.47, 4.78, 36.4], [-11.77, 2.89, 36.22], [-4.69, 6.95, 36.34], [-1.53, 1.2, 36.11], [-3.56, 0.65, 36.01], [-12.92, 1.46, 35.76], [-1.93, 2.63, 35.05], [-1.28, 7.43, 34.78], [-3.99, 6.66, 33.93], [-12.18, 3.63, 34.33], [-13.08, 5.41, 32.43], [-11.44, 4.89, 33.14], [-2.17, 6.93, 33.17], [-2.38, 0.83, 32.47], [-10.07, 3.88, 53.67], [-8.56, 3.22, 52.96], [-4.4, 0.94, 52.85], [-9.24, 1.38, 52.63], [-5.26, 2.16, 51.74], [-11.1, 7.18, 51.8], [-7.8, 6.33, 51.0], [-8.74, 3.49, 51.06], [-6.21, 4.23, 50.24], [-10.26, 5.29, 49.99], [-8.18, 4.97, 49.85], [-5.03, 2.88, 49.68], [-11.42, 6.73, 49.73], [-8.21, 0.91, 49.54], [-10.25, 0.4, 49.31], [-6.18, 1.43, 49.23], [-8.66, 2.32, 48.34], [-7.83, 7.26, 48.34], [-11.23, 6.29, 47.64], [-5.38, 3.43, 47.69], [-9.62, 4.3, 46.76], [-6.95, 5.38, 46.75], [-4.92, 4.84, 46.49], [-8.42, 2.9, 46.33], [-8.16, 6.78, 46.32], [-4.92, 0.95, 46.15], [-6.96, 0.41, 45.9], [-9.62, 1.5, 45.9], [-5.37, 2.37, 45.0], [-11.19, 7.31, 44.99], [-7.82, 6.25, 44.31], [-8.76, 3.43, 44.31], [-6.26, 4.3, 43.41], [-10.31, 5.38, 43.4], [-8.28, 4.84, 43.14], [-5.05, 2.9, 42.98], [-11.52, 6.78, 42.97], [-8.29, 0.95, 42.8], [-10.32, 0.41, 42.54], [-6.25, 1.5, 42.55], [-8.74, 2.37, 41.64], [-7.82, 7.31, 41.64], [-11.18, 6.25, 40.95], [-5.4, 3.43, 40.96], [-9.62, 4.3, 40.06], [-6.95, 5.38, 40.04], [-4.92, 4.84, 39.79], [-8.42, 2.9, 39.62], [-8.16, 6.78, 39.62], [-4.92, 0.95, 39.45], [-6.96, 0.41, 39.19], [-9.62, 1.5, 39.2], [-5.36, 2.29, 38.23], [-11.22, 7.25, 38.32], [-7.86, 6.28, 37.56], [-8.67, 3.44, 37.56], [-6.25, 4.39, 36.54], [-10.34, 5.37, 36.64], [-8.29, 4.87, 36.37], [-5.03, 3.03, 36.02], [-11.46, 6.86, 36.27], [-8.24, 1.2, 36.04], [-10.3, 0.54, 35.97], [-6.23, 1.63, 35.58], [-8.8, 2.48, 34.86], [-7.97, 7.45, 34.78], [-11.16, 6.44, 34.2], [-4.92, 3.71, 34.07], [-8.59, 5.89, 32.5], [-5.44, 5.39, 33.25], [-8.6, 7.72, 32.94], [-6.91, 0.43, 32.34]], "relaxed_positions_A": [[-8.97, 2.59, 6.81], [-8.97, 7.77, 7.51], [-6.73, 1.3, 8.51], [-8.97, 7.77, 10.31], [-6.73, 1.29, 11.25], [-8.97, 2.59, 12.15], [-6.73, 1.29, 13.98], [-8.97, 2.59, 14.89], [-8.97, 0.0, 15.81], [-8.97, 2.59, 17.64], [-8.97, 0.0, 18.56], [-6.73, 1.29, 19.47], [-8.97, 0.0, 21.3], [-6.73, 1.29, 22.22], [-8.97, 2.59, 23.13], [-6.73, 1.29, 24.96], [-8.96, 2.6, 25.86], [-9.0, 0.02, 26.81], [-8.92, 2.6, 28.67], [-8.99, 0.02, 29.52], [-6.61, 1.26, 30.66], [-11.21, 6.47, 6.81], [-11.21, 3.88, 7.51], [-8.97, 5.18, 8.51], [-11.21, 3.88, 10.31], [-8.97, 5.18, 11.25], [-11.21, 6.47, 12.15], [-8.97, 5.18, 13.98], [-11.21, 6.47, 14.89], [-11.21, 3.88, 15.81], [-11.21, 6.47, 17.64], [-11.21, 3.88, 18.56], [-8.97, 5.18, 19.47], [-11.21, 3.88, 21.3], [-8.97, 5.18, 22.22], [-11.21, 6.47, 23.13], [-8.97, 5.18, 24.96], [-11.22, 6.46, 25.86], [-11.2, 3.86, 26.85], [-11.21, 6.42, 28.66], [-11.17, 3.89, 29.61], [-8.82, 5.26, 30.69], [-4.49, 2.59, 6.81], [-4.49, 7.77, 7.51], [-2.24, 1.3, 8.51], [-4.48, 7.77, 10.31], [-2.24, 1.29, 11.25], [-4.48, 2.59, 12.15], [-2.24, 1.29, 13.98], [-4.48, 2.59, 14.89], [-4.48, 0.0, 15.81], [-4.48, 2.59, 17.64], [-4.48, 0.0, 18.56], [-2.24, 1.29, 19.47], [-4.48, 0.0, 21.3], [-2.24, 1.29, 22.22], [-4.48, 2.59, 23.13], [-2.24, 1.29, 24.96], [-4.48, 2.59, 25.87], [-4.48, 7.76, 26.82], [-4.47, 2.54, 28.67], [-4.47, 7.73, 29.53], [-2.28, 1.36, 30.66], [-6.73, 6.47, 6.81], [-6.73, 3.88, 7.51], [-4.48, 5.18, 8.51], [-6.73, 3.88, 10.31], [-4.48, 5.18, 11.25], [-6.73, 6.47, 12.15], [-4.48, 5.18, 13.98], [-6.73, 6.47, 14.89], [-6.73, 3.88, 15.81], [-6.73, 6.47, 17.64], [-6.73, 3.88, 18.56], [-4.48, 5.18, 19.47], [-6.73, 3.88, 21.3], [-4.48, 5.18, 22.22], [-6.73, 6.47, 23.13], [-4.48, 5.18, 24.96], [-6.74, 6.47, 25.87], [-6.72, 3.88, 26.84], [-6.74, 6.47, 28.65], [-6.72, 3.85, 29.6], [-4.5, 5.16, 30.48], [-0.0, 2.59, 6.81], [-0.0, 7.77, 7.51], [-11.21, 1.3, 8.51], [-13.45, 7.77, 10.31], [-11.21, 1.29, 11.25], [0.0, 2.59, 12.15], [-11.21, 1.29, 13.98], [0.0, 2.59, 14.89], [0.0, 0.0, 15.81], [0.0, 2.59, 17.64], [0.0, 0.0, 18.56], [-11.21, 1.29, 19.47], [0.0, 0.0, 21.3], [-11.21, 1.29, 22.22], [0.0, 2.59, 23.13], [-11.21, 1.29, 24.96], [-0.0, 2.6, 25.87], [-13.44, 0.02, 26.84], [-0.04, 2.6, 28.67], [-0.01, 0.01, 29.57], [-11.23, 1.3, 30.29], [-2.24, 6.47, 6.81], [-2.24, 3.88, 7.51], [-13.45, 5.18, 8.51], [-2.24, 3.88, 10.31], [-13.45, 5.18, 11.25], [-2.24, 6.47, 12.15], [0.0, 5.18, 13.98], [-2.24, 6.47, 14.89], [-2.24, 3.88, 15.81], [-2.24, 6.47, 17.64], [-2.24, 3.88, 18.56], [0.0, 5.18, 19.47], [-2.24, 3.88, 21.3], [0.0, 5.18, 22.22], [-2.24, 6.47, 23.13], [0.0, 5.18, 24.96], [-2.23, 6.48, 25.86], [-2.25, 3.9, 26.85], [-2.23, 6.48, 28.67], [-2.25, 3.9, 29.61], [-13.45, 5.21, 30.58], [-3.35, 3.89, 53.66], [-1.83, 3.22, 52.95], [-11.13, 0.95, 52.84], [-2.51, 1.38, 52.62], [-11.99, 2.17, 51.73], [-4.38, 7.19, 51.79], [-1.08, 6.33, 51.0], [-2.02, 3.5, 51.05], [-12.94, 4.24, 50.23], [-3.53, 5.3, 49.98], [-1.46, 4.98, 49.84], [-11.76, 2.89, 49.67], [-4.7, 6.74, 49.72], [-1.49, 0.92, 49.53], [-3.53, 0.41, 49.3], [-12.91, 1.43, 49.22], [-1.94, 2.33, 48.34], [-1.1, 7.27, 48.33], [-4.51, 6.29, 47.64], [-12.11, 3.44, 47.68], [-2.9, 4.3, 46.75], [-0.23, 5.39, 46.74], [-11.65, 4.84, 46.48], [-1.69, 2.91, 46.32], [-1.43, 6.79, 46.32], [-11.65, 0.96, 46.15], [-0.23, 0.42, 45.89], [-2.89, 1.5, 45.89], [-12.1, 2.38, 44.99], [-4.46, 7.31, 44.98], [-1.1, 6.26, 44.3], [-2.04, 3.44, 44.3], [-12.99, 4.3, 43.4], [-3.59, 5.39, 43.39], [-1.56, 4.84, 43.13], [-11.79, 2.91, 42.97], [-4.8, 6.79, 42.96], [-1.56, 0.96, 42.79], [-3.6, 0.42, 42.53], [-12.98, 1.5, 42.54], [-2.01, 2.38, 41.63], [-1.1, 7.31, 41.63], [-4.46, 6.26, 40.95], [-12.13, 3.44, 40.95], [-2.9, 4.3, 40.05], [-0.23, 5.39, 40.03], [-11.65, 4.84, 39.78], [-1.69, 2.91, 39.61], [-1.43, 6.79, 39.61], [-11.65, 0.96, 39.44], [-0.23, 0.42, 39.18], [-2.89, 1.5, 39.19], [-12.09, 2.34, 38.26], [-4.51, 7.23, 38.28], [-1.15, 6.24, 37.59], [-2.05, 3.45, 37.62], [-13.01, 4.25, 36.8], [-3.59, 5.44, 36.54], [-1.47, 4.79, 36.41], [-11.78, 2.9, 36.23], [-4.68, 6.95, 36.34], [-1.52, 1.2, 36.1], [-3.56, 0.64, 35.99], [-12.92, 1.46, 35.76], [-1.91, 2.64, 35.06], [-1.28, 7.45, 34.77], [-3.95, 6.56, 33.97], [-12.18, 3.62, 34.34], [-13.04, 5.41, 32.45], [-11.41, 4.86, 33.16], [-2.16, 6.91, 33.18], [-2.48, 0.78, 32.49], [-10.07, 3.89, 53.66], [-8.56, 3.22, 52.95], [-4.41, 0.95, 52.84], [-9.24, 1.38, 52.62], [-5.26, 2.17, 51.73], [-11.11, 7.19, 51.79], [-7.81, 6.33, 51.0], [-8.75, 3.5, 51.05], [-6.21, 4.24, 50.23], [-10.26, 5.3, 49.98], [-8.18, 4.98, 49.84], [-5.04, 2.89, 49.67], [-11.43, 6.74, 49.72], [-8.22, 0.92, 49.53], [-10.26, 0.41, 49.3], [-6.19, 1.43, 49.22], [-8.67, 2.33, 48.34], [-7.83, 7.27, 48.33], [-11.24, 6.29, 47.64], [-5.38, 3.44, 47.68], [-9.63, 4.3, 46.75], [-6.95, 5.39, 46.74], [-4.92, 4.84, 46.48], [-8.42, 2.91, 46.32], [-8.16, 6.79, 46.32], [-4.93, 0.96, 46.15], [-6.96, 0.42, 45.89], [-9.62, 1.5, 45.89], [-5.38, 2.38, 44.99], [-11.19, 7.31, 44.98], [-7.82, 6.26, 44.3], [-8.76, 3.44, 44.3], [-6.26, 4.3, 43.4], [-10.32, 5.39, 43.39], [-8.29, 4.84, 43.13], [-5.06, 2.91, 42.97], [-11.52, 6.79, 42.96], [-8.29, 0.96, 42.79], [-10.32, 0.42, 42.53], [-6.26, 1.5, 42.54], [-8.74, 2.38, 41.63], [-7.83, 7.31, 41.63], [-11.19, 6.26, 40.95], [-5.4, 3.44, 40.95], [-9.63, 4.3, 40.05], [-6.95, 5.39, 40.03], [-4.92, 4.84, 39.78], [-8.42, 2.91, 39.61], [-8.16, 6.79, 39.61], [-4.93, 0.96, 39.44], [-6.96, 0.42, 39.18], [-9.62, 1.5, 39.19], [-5.36, 2.3, 38.22], [-11.22, 7.27, 38.31], [-7.85, 6.28, 37.56], [-8.66, 3.45, 37.56], [-6.25, 4.38, 36.51], [-10.33, 5.38, 36.66], [-8.3, 4.88, 36.38], [-5.03, 3.01, 36.04], [-11.45, 6.86, 36.26], [-8.25, 1.2, 36.02], [-10.3, 0.54, 35.96], [-6.22, 1.63, 35.58], [-8.79, 2.48, 34.84], [-7.98, 7.46, 34.78], [-11.12, 6.4, 34.22], [-4.88, 3.69, 34.07], [-8.58, 5.91, 32.52], [-5.43, 5.34, 33.28], [-8.64, 7.73, 32.95], [-6.96, 0.46, 32.36]], "largest_force_eV_per_A": 0.023}, "notes_on_the_results": {"known_limit": "An outer plane is only partly filled on TeO₂(110) (which keeps O of a plane of TeO₂). Such a face's bare levels may be far from a real surface's, and so may the line-up where the crystals hardly bond. The comparison with measurements didn't count these among its partly filled polar planes. The crystals have begun to react or mix, which the values include, where atoms have lost at least half of their shortest bonds to their own crystal and are bonded to the other: 2 O of TeO₂ (from Te to Mg). Where a line on other endings gives only their values, their warnings weren't printed. Such an ending may have a field, charge in its bands, next to no gap or rearranged atoms, as about half of those in a test of junctions did. Our DFT code often warns that a k-mesh, which is shifted off Γ, lacks the crystal's symmetry. For 107 bulk crystals with that warning, the HSE06 gaps were within 0.1 eV of VASP's. Its effect on the slabs is untested.", "warnings": ["The joined cell has next to no gap in r²SCAN, so the offsets depend on how the states there are filled.", "The interface has rearranged, moving an atom of O in TeO₂ by 2.3 Å. The work includes that, and another search could end elsewhere."]}, "run_times": ["structure search with the learned potential PET-MAD and D3 (270 atoms): 973 s on 16 vCPUs (AMD EPYC).", "r²SCAN+rVV10 potentials and edges of a bulk crystal in our DFT code, 2 runs (3 to 12 atoms): 4 to 5 s each on 16 vCPUs (AMD EPYC).", "HSE06 band edges of a bulk crystal in our DFT code, 2 runs (3 to 12 atoms): 9 to 10 s each on 16 vCPUs (AMD EPYC).", "r²SCAN+rVV10 relaxation of a slab in our DFT code, 5 runs (126 to 270 atoms): 73 to 1,568 s each on 16 vCPUs (AMD EPYC, Intel Xeon).", "r²SCAN+rVV10 single point of a slab in our DFT code, 5 runs (126 to 270 atoms): 109 to 752 s each on 16 vCPUs (AMD EPYC, Intel Xeon)."]}